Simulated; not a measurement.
{"series": "Grain boundaries in CoAl (CsCl type): symmetric tilt about [11-2]", "what_changes": "the tilt angle, which is 0° on (1-10)", "about": "These values are gathered from the members' own records, and the series may have further members that aren't given here. A pair of members is compared in the methods that have both. The methods disagree on it if two put it in opposite orders, each by more than any stated margin, and it's otherwise too close to tell if one is within that margin. Signs are counted likewise. A percentage is null where the mean size is within the margin. Agreement between methods doesn't show that they're right.", "quantities": [{"quantity": "the boundary's energy, in J/m²"}, {"quantity": "the work of separation, in J/m²"}, {"quantity": "the excess volume, in Å³/Å²", "methods_and_checks": ["DFT at 0 K in the DFT code, on the lowest form that a search with potentials found, but for any that was set aside. The boundary has the crystal's own composition. The parted faces keep the boundary's repeat, with no larger reconstruction, and may keep part of the boundary. A larger repeat or a further search may find a weaker cut. Our energies of conducting compounds' boundaries have no lab check, as we found no usable measurement."], "members": [{"member": "23.1°, Σ75 (7-51)[11-2] symmetric tilt boundary"}, {"member": "27.5°, Σ53 (6-41)[11-2] symmetric tilt boundary"}, {"member": "44.4°, Σ21 (4-21)[11-2] symmetric tilt boundary"}, {"member": "52.2°, Σ31 (7-32)[11-2] symmetric tilt boundary"}, {"member": "63.0°, Σ11 (113)[1-10] symmetric tilt boundary"}, {"member": "72.6°, Σ77 (8-23)[11-2] symmetric tilt boundary"}, {"member": "78.5°, Σ15 (5-12)[11-2] symmetric tilt boundary"}, {"member": "85.1°, Σ59 (7-13)[11-2] symmetric tilt boundary"}, {"member": "101.5°, Σ5 (210)[001] symmetric tilt boundary"}, {"member": "117.0°, Σ33 (714)[11-2] symmetric tilt boundary"}, {"member": "122.9°, Σ35 (513)[11-2] symmetric tilt boundary"}, {"member": "135.6°, Σ7 (321)[-111] symmetric tilt boundary"}, {"member": "149.6°, Σ29 (423)[11-2] symmetric tilt boundary"}, {"member": "156.9°, Σ25 (534)[11-2] symmetric tilt boundary"}, {"member": "161.4°, Σ77 (645)[11-2] symmetric tilt boundary"}, {"member": "180.0°, Σ3 (111)[1-10] symmetric tilt boundary"}]}]}